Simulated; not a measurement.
{"property": "how strain changes a point defect's energies", "host": "zinc-blende BAs", "formula": "BAs", "defect": "As on a site of B paired with Be on a site of B", "symbol": "As_B–Be_B", "method": "Plane-wave PAW DFT, in a supercell of 256 sites with one k-point away from Γ, Gaussian smearing of 0.01 eV and no symmetry, at 0 K and without vibrations, dispersion or spin–orbit coupling. Each charge starts from its own lowest site, structure and spin, which a search of many sites, rebonded shapes and random moves had found in r²SCAN and HSE06, without strain and with an older build. HSE06 relaxed the atoms to 0.005 eV/Å without strain, and to 0.01 at each strain of the series. DD-r²SCAN and r²SCAN each moved the atoms again, without strain. Each method has its own lattice and elastic constants, and its cutoff's middle is 390 eV in HSE06, 450 eV in DD-r²SCAN and 450 eV in r²SCAN. DD-r²SCAN is a dielectric-dependent global hybrid on r²SCAN, whose 10.7% of exact exchange is the inverse of r²SCAN's optical permittivity. G₀W₀ gives only the slope of the host's gap, on r²SCAN's orbitals and lattice and among 6×6×6 k-points. Each relaxed cell was searched for lower electronic states, with an open shell's net spin held. A strained one starts from the unstrained structure and magnetic order, so another form may come lower under strain. Dipoles come from the stress less the perfect supercell's, averaged over the defect's own symmetry. Charged formation energies have Kumagai and Oba's correction, with r²SCAN's static permittivity and its slope in the strain. Their dipoles take the band edge's own slope, in place of the program's estimated offset.", "known_error": "Against measurements, and as a share of their mean size, HSE06 missed the volumes of 12 dopants in Si, Ge, GaAs and diamond by 20% on average, the pressure shifts of 16 levels in Si, Ge, GaAs and InP by 19%, and the traceless dipoles of 6 defects in Si and diamond by 26%, with every clear sign right. Most of those levels' shifts are largely the band's own. No other host was checked, and so no oxide or nitride.", "definitions": "Strain and stress are positive in tension. The conventional cell's a lies along x and its b in the plane of x and y, and tensors are listed as xx, yy, zz, yz, xz and xy. The elastic dipole is minus the formation energy's slope in the strain, with the atoms' chemical potentials fixed. The relaxation volume is that energy's slope in the pressure, where 1 Å³ is 6.24 meV/GPa. It's the crystal's change of volume at a fixed number of sites. An atom's listed neighbours are only its nearest, and may leave out bonds that are over about a tenth longer. A charged defect's values depend on where its electrons go, and have the Fermi level tied to the valence band's top unless they name the conduction band. Where a strain splits either edge, dipoles and slopes take its mean, while the series takes the highest valence state and the lowest conduction one. Under biaxial strain the crystal is a film on the named plane with a free face, and under uniaxial stress a bar along the named direction with free sides, both by linear elasticity. Slopes are for the printed orientation under each equivalent plane or direction. The series takes at each sign the one that lowers the energy most, as if the defect could turn. Each charge is oriented and turned by itself, so the difference of two charges' printed slopes needn't be a level's.", "notes": [], "host_crystal": {"space_group": "F-43m", "a_b_c_Å": {"HSE06": [4.771, 4.771, 4.771], "DD-r²SCAN": [4.773, 4.773, 4.773], "r²SCAN": [4.785, 4.785, 4.785]}, "volume_per_atom_Å3": {"HSE06": 13.58, "DD-r²SCAN": 13.6, "r²SCAN": 13.69}, "bulk_modulus_GPa": {"HSE06": 146, "DD-r²SCAN": 145, "r²SCAN": 140}, "elastic_constants_in_HSE06_GPa": {"C11": 296, "C12": 71, "C44": 160}, "band_gap_eV": {"HSE06": 1.82, "DD-r²SCAN": 1.87, "r²SCAN": 1.38}, "gap_under_pressure_meV_per_GPa": {"HSE06": -6.7, "DD-r²SCAN": -6.5, "r²SCAN": -7.0, "G₀W₀": -5.5}, "dipole_to_add_per_unit_charge_for_the_conduction_band_in_HSE06_eV": [-1.0, -1.0, -1.0, 0.0, 0.0, 0.0]}, "states": [{"charge": 1, "net_spin_μB": 0, "structure_in_HSE06": {"point_group_within_0.04_Å": "m", "in_words": "One Be has 4 As at 2.12 to 2.13 Å, and lies on a site of B, which in the perfect crystal has 4 neighbours at a mean 2.07 Å. One As has 4 As at 2.34 to 2.35 Å, and lies on a site of B, which in the perfect crystal has 4 neighbours at a mean 2.07 Å.", "nearest_atoms_Å": ["Be 0.03 -1.21 1.21", "As -0.03 1.21 -1.21", "As -1.42 -0.12 0.12", "As 1.23 -2.41 -0.07", "As 1.23 0.07 2.41", "As -1.25 -2.42 2.42", "As -1.36 2.58 -2.58", "As 1.34 2.56 0.14", "As 1.34 -0.14 -2.56"]}, "Bader_charges_and_volumes_in_HSE06": "Be +1.53 e and 2.2 Å³; As -0.11 e and 19.1 Å³; the perfect host's As -0.20 e and 18.5 Å³; the perfect host's B +0.20 e and 8.7 Å³", "elastic_dipole_eV": {"HSE06": [20.5, 19.5, 19.5, 0.8, -0.2, 0.2], "DD-r²SCAN": [20.6, 19.5, 19.5, 0.7, -0.2, 0.2], "r²SCAN": [20.3, 19.2, 19.2, 0.7, -0.2, 0.2]}, "relaxation_volume_Å3": {"HSE06": 21.8, "DD-r²SCAN": 22.0, "r²SCAN": 22.4}, "relaxation_volume_with_the_Fermi_level_at_the_conduction_band_Å3": {"HSE06": 20.7, "DD-r²SCAN": 21.0, "r²SCAN": 21.2}, "slopes_of_the_formation_energy": {"meV_per_%_of_biaxial_strain": {"(0 0 1), (0 1 0)": {"HSE06": -307, "DD-r²SCAN": -311, "r²SCAN": -307}, "(1 0 0)": {"HSE06": -292, "DD-r²SCAN": -296, "r²SCAN": -292}}, "meV_per_%_of_strain_under_uniaxial_stress": {"[1 1 0], [1 0 -1]": {"HSE06": -153, "DD-r²SCAN": -155, "r²SCAN": -153}, "[1 -1 0], [1 0 1]": {"HSE06": -149, "DD-r²SCAN": -151, "r²SCAN": -149}, "[0 1 1]": {"HSE06": -151, "DD-r²SCAN": -153, "r²SCAN": -151}, "[0 1 -1]": {"HSE06": -135, "DD-r²SCAN": -138, "r²SCAN": -136}}}}, {"charge": 0, "net_spin_μB": 1, "structure_in_HSE06": {"point_group_within_0.04_Å": "m", "in_words": "One Be has 4 As at 2.11 to 2.13 Å, and lies on a site of B, which in the perfect crystal has 4 neighbours at a mean 2.07 Å. One As has 4 As at 2.36 to 2.40 Å, and lies on a site of B, which in the perfect crystal has 4 neighbours at a mean 2.07 Å. The host's other largest moves are As by 0.34 Å, As by 0.33 Å and As by 0.33 Å. The largest moments, in μB, are 0.12 on As, 0.12 on As and 0.12 on As.", "nearest_atoms_Å": ["Be 1.22 0.02 -1.22", "As -1.22 -0.02 1.22", "As 0.12 -1.42 -0.12", "As 2.43 -1.25 -2.43", "As 2.42 1.22 0.06", "As -0.06 1.22 -2.42", "As -2.59 -1.41 2.59", "As -2.58 1.36 -0.19", "As 0.19 1.37 2.58"]}, "Bader_charges_and_volumes_in_HSE06": "Be +1.53 e and 2.2 Å³; As -0.04 e and 19.2 Å³", "elastic_dipole_eV": {"HSE06": [20.0, 21.4, 20.0, -0.9, 1.9, 0.9], "DD-r²SCAN": [20.2, 21.6, 20.2, -1.1, 2.0, 1.1], "r²SCAN": [19.8, 21.1, 19.8, -0.8, 1.8, 0.8]}, "relaxation_volume_Å3": {"HSE06": 22.5, "DD-r²SCAN": 22.8, "r²SCAN": 23.1}, "slopes_of_the_formation_energy": {"meV_per_%_of_biaxial_strain": {"(0 0 1), (1 0 0)": {"HSE06": -318, "DD-r²SCAN": -324, "r²SCAN": -318}, "(0 1 0)": {"HSE06": -299, "DD-r²SCAN": -305, "r²SCAN": -299}}, "meV_per_%_of_strain_under_uniaxial_stress": {"[1 1 0], [0 1 -1], [1 0 1]": {"HSE06": -166, "DD-r²SCAN": -170, "r²SCAN": -165}, "[1 -1 0], [0 1 1]": {"HSE06": -147, "DD-r²SCAN": -149, "r²SCAN": -148}, "[1 0 -1]": {"HSE06": -128, "DD-r²SCAN": -130, "r²SCAN": -129}}}}, {"charge": -1, "net_spin_μB": 0, "structure_in_HSE06": {"point_group_within_0.04_Å": "m", "in_words": "One Be has 4 As at 2.11 to 2.13 Å, and lies on a site of B, which in the perfect crystal has 4 neighbours at a mean 2.07 Å. One As has 4 As at 2.38 to 2.43 Å, and lies on a site of B, which in the perfect crystal has 4 neighbours at a mean 2.07 Å. The host's other largest moves are As by 0.43 Å, As by 0.37 Å and As by 0.37 Å.", "nearest_atoms_Å": ["Be 0.01 -1.24 1.24", "As -0.01 1.24 -1.24", "As -1.41 -0.13 0.13", "As 1.22 0.03 2.44", "As 1.22 -2.44 -0.03", "As -1.25 -2.45 2.45", "As 1.38 2.56 0.25", "As 1.38 -0.25 -2.56", "As -1.48 2.61 -2.61"]}, "Bader_charges_and_volumes_in_HSE06": "Be +1.53 e and 2.2 Å³; As +0.01 e and 19.3 Å³", "elastic_dipole_eV": {"HSE06": [22.0, 20.2, 20.2, 3.0, 2.8, -2.8], "DD-r²SCAN": [22.2, 20.3, 20.3, 3.0, 2.8, -2.8], "r²SCAN": [21.5, 19.9, 19.9, 2.9, 2.1, -2.1]}, "relaxation_volume_Å3": {"HSE06": 22.9, "DD-r²SCAN": 23.2, "r²SCAN": 23.3}, "relaxation_volume_with_the_Fermi_level_at_the_conduction_band_Å3": {"HSE06": 23.9, "DD-r²SCAN": 24.2, "r²SCAN": 24.5}, "slopes_of_the_formation_energy": {"meV_per_%_of_biaxial_strain": {"(0 0 1), (0 1 0)": {"HSE06": -326, "DD-r²SCAN": -331, "r²SCAN": -323}, "(1 0 0)": {"HSE06": -298, "DD-r²SCAN": -304, "r²SCAN": -300}}, "meV_per_%_of_strain_under_uniaxial_stress": {"[1 1 0], [1 0 -1]": {"HSE06": -131, "DD-r²SCAN": -135, "r²SCAN": -137}, "[1 -1 0], [1 0 1]": {"HSE06": -188, "DD-r²SCAN": -191, "r²SCAN": -181}, "[0 1 1]": {"HSE06": -177, "DD-r²SCAN": -181, "r²SCAN": -176}, "[0 1 -1]": {"HSE06": -116, "DD-r²SCAN": -119, "r²SCAN": -118}}}}], "levels": [{"transition": "(+1/0)", "above_the_valence_band_eV": {"HSE06": 1.2, "DD-r²SCAN": 1.16, "r²SCAN": 0.82}, "growth_of_its_distance_from_the_valence_band_meV_per_GPa": {"HSE06": 5, "DD-r²SCAN": 5, "r²SCAN": 5}, "growth_of_its_distance_from_the_conduction_band_meV_per_GPa": {"HSE06": -11, "DD-r²SCAN": -12, "r²SCAN": -12}}, {"transition": "(0/-1)", "above_the_valence_band_eV": {"HSE06": 1.63, "DD-r²SCAN": 1.61, "r²SCAN": 1.26}, "growth_of_its_distance_from_the_valence_band_meV_per_GPa": {"HSE06": 2, "DD-r²SCAN": 2, "r²SCAN": 2}, "growth_of_its_distance_from_the_conduction_band_meV_per_GPa": {"HSE06": -9, "DD-r²SCAN": -9, "r²SCAN": -9}}], "agreement_of_the_methods": "Each of the defect's volumes and slopes has 3 methods. Of the 25 that aren't close to zero, they agree on every sign, and their range is a median 2% of the largest size. They agree on the order of the charges' volumes.", "series_in_HSE06": {"hydrostatic_pressure": {"volume_change_%": [-1.5, 0.0, 1.5], "pressure_GPa": [2.26, 0.0, -2.11], "band_gap_eV": [1.804, 1.819, 1.834], "charge_+1": {"change_in_formation_energy_meV": [301, 0, -294], "the_same_at_the_conduction_band_meV": [285, 0, -279], "mean_distance_from_Be_to_its_4_nearest_As_Å": [2.112, 2.124, 2.136], "mean_distance_from_As_to_its_4_nearest_As_Å": [2.336, 2.346, 2.356]}, "charge_0": {"change_in_formation_energy_meV": [310, 0, -304], "mean_distance_from_Be_to_its_4_nearest_As_Å": [2.111, 2.123, 2.135], "mean_distance_from_As_to_its_4_nearest_As_Å": [2.374, 2.385, 2.397]}, "charge_-1": {"change_in_formation_energy_meV": [313, 0, -309], "mean_distance_from_Be_to_its_4_nearest_As_Å": [2.11, 2.123, 2.135], "mean_distance_from_As_to_its_4_nearest_As_Å": [2.408, 2.42, 2.432]}, "(+1/0)_above_the_valence_band_eV": [1.211, 1.202, 1.191], "(0/-1)_above_the_valence_band_eV": [1.629, 1.626, 1.621]}, "biaxial_strain_on_(0 0 1)_unless_another_is_named": {"strain_%": [-2.0, -1.0, 0.0, 1.0, 2.0], "stress_GPa": [-7.17, -3.45, 0.0, 3.2, 6.18], "volume_change_per_unit_strain": 1.52, "band_gap_eV": [1.547, 1.685, 1.819, 1.603, 1.396], "rise_of_the_valence_top_beyond_its_mean_slope_meV": [111, 53, 0, 99, 195], "what_spin–orbit_coupling_would_add_to_that_rise_meV": [-2, -1, 0, -33, -47], "charge_+1": {"plane": ["(1 0 0)", "(1 0 0)", null, "(0 0 1)", "(0 0 1)"], "change_in_formation_energy_meV": [696, 345, 0, -207, -416], "the_same_at_the_conduction_band_meV": [423, 211, 0, -423, -840], "mean_distance_from_Be_to_its_4_nearest_As_Å": [2.101, 2.112, 2.124, 2.137, 2.15], "mean_distance_from_As_to_its_4_nearest_As_Å": [2.327, 2.336, 2.346, 2.357, 2.368]}, "charge_0": {"plane": ["(0 1 0)", "(0 1 0)", null, "(0 0 1)", "(0 0 1)"], "change_in_formation_energy_meV": [578, 294, 0, -324, -661], "mean_distance_from_Be_to_its_4_nearest_As_Å": [2.101, 2.112, 2.123, 2.136, 2.15], "mean_distance_from_As_to_its_4_nearest_As_Å": [2.362, 2.374, 2.385, 2.396, 2.406]}, "charge_-1": {"plane": ["(1 0 0)", "(1 0 0)", null, "(0 0 1)", "(0 0 1)"], "change_in_formation_energy_meV": [435, 230, 0, -441, -910], "mean_distance_from_Be_to_its_4_nearest_As_Å": [2.102, 2.112, 2.123, 2.136, 2.151], "mean_distance_from_As_to_its_4_nearest_As_Å": [2.394, 2.407, 2.42, 2.431, 2.436]}, "(+1/0)_above_the_valence_band_eV": [1.084, 1.151, 1.202, 1.084, 0.957], "(0/-1)_above_the_valence_band_eV": [1.483, 1.563, 1.626, 1.509, 1.377]}, "uniaxial_stress_along_[1 1 0]_unless_another_is_named": {"strain_%": [-1.0, 0.0, 1.0], "stress_GPa": [-3.36, 0.0, 3.17], "volume_change_per_unit_strain": 0.75, "band_gap_eV": [1.709, 1.819, 1.705], "rise_of_the_valence_top_beyond_its_mean_slope_meV": [70, 0, 48], "what_spin–orbit_coupling_would_add_to_that_rise_meV": [-26, 0, -14], "charge_+1": {"direction": ["[0 1 -1]", null, "[1 1 0]"], "change_in_formation_energy_meV": [205, 0, -105], "the_same_at_the_conduction_band_meV": [95, 0, -219], "mean_distance_from_Be_to_its_4_nearest_As_Å": [2.119, 2.124, 2.13], "mean_distance_from_As_to_its_4_nearest_As_Å": [2.342, 2.346, 2.352]}, "charge_0": {"direction": ["[1 0 -1]", null, "[1 1 0]"], "change_in_formation_energy_meV": [123, 0, -182], "mean_distance_from_Be_to_its_4_nearest_As_Å": [2.119, 2.123, 2.13], "mean_distance_from_As_to_its_4_nearest_As_Å": [2.38, 2.385, 2.389]}, "charge_-1": {"direction": ["[0 1 -1]", null, "[1 -1 0]"], "change_in_formation_energy_meV": [36, 0, -270], "mean_distance_from_Be_to_its_4_nearest_As_Å": [2.12, 2.123, 2.131], "mean_distance_from_As_to_its_4_nearest_As_Å": [2.414, 2.42, 2.422]}, "(+1/0)_above_the_valence_band_eV": [1.119, 1.202, 1.125], "(0/-1)_above_the_valence_band_eV": [1.539, 1.626, 1.538]}}, "run_times": ["HSE06 relaxation and search for lower states of the perfect supercell, in the DFT code (256 atoms): 41 s on one H200.", "HSE06 relaxation and search for lower states, in the DFT code, 3 runs (256 atoms): 49 to 74 s each on one H100.", "HSE06 relaxations and searches for lower states under strain of the perfect supercell, in the DFT code, 4 runs (256 atoms): 72 to 138 s each on one H200.", "HSE06 relaxations and searches for lower states under strain of the perfect supercell, in the DFT code, 4 runs (256 atoms): 84 to 147 s each on one H100.", "HSE06 relaxations and searches for lower states under strain, in the DFT code, 3 runs (256 atoms): 353 to 378 s each on one H100.", "DD-r²SCAN relaxation and search for lower states of the perfect supercell, in the DFT code (256 atoms): 54 s on one H200.", "DD-r²SCAN relaxation and search for lower states, in the DFT code, 3 runs (256 atoms): 71 to 100 s each on one H100.", "r²SCAN relaxation and search for lower states of the perfect supercell, in the DFT code (256 atoms): 276 s on 16 vCPUs (AMD EPYC).", "r²SCAN relaxation and search for lower states, in the DFT code, 3 runs (256 atoms): 414 to 1,185 s each on 16 vCPUs (AMD EPYC 9755, Intel Xeon 6975P-C)."]}